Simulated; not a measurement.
{"series": "Reactions with HCl in the gas: protolysis, by its H–Cl, at a precursor's C2H5", "what_changes": "the precursor, which may be a fragment of one or the product of its earlier exchanges, and may never have been made", "about": "These values are gathered from the members' own records, and the series may have further members that aren't given here. A pair of members is compared in the methods that have both. The methods disagree on it if two put it in opposite orders, each by more than any stated margin, and it's otherwise too close to tell if one is within that margin. Signs are counted likewise. A percentage is null where the mean size is within the margin. Agreement between methods doesn't show that they're right.", "quantities": [{"quantity": "the reaction's enthalpy at 298 K, in kJ/mol", "methods_and_checks": ["Single points in def2-TZVPD in PySCF, on ωB97X-D3(BJ) structures (or in a few cases ωB97X-V's) that the learned potential OrbMol-v2 proposed, with harmonic thermal terms. Each is one reaction of free molecules in the gas, which was listed by rule, and the pair may react faster in another way. Against measurements on small molecules, ωB97M-V missed three of our five marks. Its reaction enthalpies are off by 7 kJ/mol on average (8%) in 27 cases with no transition metal, which passed, and by 20 (24%) in 14 with one, which missed. Its 16 rates of abstraction are off threefold on average, which passed. Its 12 other rates are off twentyfold, and their changes between like cases by 106%, which missed. The worst are its only two of transition metals: Ti(NMe2)4 with NH3 is ten million times too slow, for no known reason, and Fe(CO)4 with H2, which changes spin, 20,000 times too fast. Its 20 activation energies are off by 7 kJ/mol (42%), which missed. In that order CCSD(T), which lacks that Ti case, is off by 6%, 16%, elevenfold, eightfold and 21%. Four more cases have no calculated rate. Nearly all the rates are of silanes and germanes, and none is of Mo, W, Ru, Rh or Ir, nor of an exchange between centres, a silylation, an addition to an oxo or a transfer of O."], "members": [{"member": "Al(C2H5)2Cl + HCl → Al(C2H5)Cl2 + C2H6", "ωB97M-V": -165.0, "PW6B95-D3(BJ)": -169.1, "PBE0-D3(BJ)": -164.7, "r²SCAN-D4": -170.8}, {"member": "Al(C2H5)3 + HCl → Al(C2H5)2Cl + C2H6", "note": "Its own record has doubts.", "ωB97M-V": -183.4, "PW6B95-D3(BJ)": -188.1, "PBE0-D3(BJ)": -183.0, "r²SCAN-D4": -188.3}, {"member": "Al(C2H5)Cl2 + HCl → AlCl3 + C2H6", "ωB97M-V": -144.3, "PW6B95-D3(BJ)": -148.0, "PBE0-D3(BJ)": -143.2, "r²SCAN-D4": -150.3}, {"member": "Ga(C2H5)2Cl + HCl → Ga(C2H5)Cl2 + C2H6", "ωB97M-V": -128.9, "PW6B95-D3(BJ)": -134.6, "PBE0-D3(BJ)": -130.6, "r²SCAN-D4": -134.8}, {"member": "Ga(C2H5)3 + HCl → Ga(C2H5)2Cl + C2H6", "ωB97M-V": -159.5, "PW6B95-D3(BJ)": -166.8, "PBE0-D3(BJ)": -160.9, "r²SCAN-D4": -165.1}, {"member": "Ru(C2H5)Cp(CO)2 + HCl → RuCpCl(CO)2 + C2H6 (Cp is cyclopentadienyl, C5H5)", "note": "Its own record has doubts.", "ωB97M-V": -98.2, "PW6B95-D3(BJ)": -99.7, "PBE0-D3(BJ)": -91.9, "r²SCAN-D4": -89.5}, {"member": "Zn(C2H5)2 + HCl → Zn(C2H5)Cl + C2H6", "ωB97M-V": -170.9, "PW6B95-D3(BJ)": -175.9, "PBE0-D3(BJ)": -171.3, "r²SCAN-D4": -173.6}], "agreement": {"margin": 4.0, "all methods": {"on_each_member's_sign": {"agree": 7, "disagree": 0}, "on_each_pair's_order": {"agree": 19, "disagree": 0, "too_close_to_tell": 2}}, "PW6B95-D3(BJ) against ωB97M-V": {"on_each_member's_sign": {"agree": 7, "disagree": 0}, "on_each_pair's_order": {"agree": 20, "disagree": 0, "too_close_to_tell": 1}, "mean_difference": -4.57, "mean_absolute_difference_as_percent_of_the_mean_size": 3.0, "mean_absolute_difference_in_changes_between_members_as_percent_of_their_mean_size": 6.2}, "PBE0-D3(BJ) against ωB97M-V": {"on_each_member's_sign": {"agree": 7, "disagree": 0}, "on_each_pair's_order": {"agree": 20, "disagree": 0, "too_close_to_tell": 1}, "mean_difference": 0.657, "mean_absolute_difference_as_percent_of_the_mean_size": 1.1, "mean_absolute_difference_in_changes_between_members_as_percent_of_their_mean_size": 8.3}, "r²SCAN-D4 against ωB97M-V": {"on_each_member's_sign": {"agree": 7, "disagree": 0}, "on_each_pair's_order": {"agree": 20, "disagree": 0, "too_close_to_tell": 1}, "mean_difference": -3.17, "mean_absolute_difference_as_percent_of_the_mean_size": 3.8, "mean_absolute_difference_in_changes_between_members_as_percent_of_their_mean_size": 14.3}}}, {"quantity": "the enthalpy of the fastest path's highest saddle over the free reactants at 298 K, in kJ/mol", "methods_and_checks": ["Single points in def2-TZVPD in PySCF, on ωB97X-D3(BJ) structures (or in a few cases ωB97X-V's) that the learned potential OrbMol-v2 proposed, with harmonic thermal terms. Each is one reaction of free molecules in the gas, which was listed by rule, and the pair may react faster in another way. Against measurements on small molecules, ωB97M-V missed three of our five marks. Its reaction enthalpies are off by 7 kJ/mol on average (8%) in 27 cases with no transition metal, which passed, and by 20 (24%) in 14 with one, which missed. Its 16 rates of abstraction are off threefold on average, which passed. Its 12 other rates are off twentyfold, and their changes between like cases by 106%, which missed. The worst are its only two of transition metals: Ti(NMe2)4 with NH3 is ten million times too slow, for no known reason, and Fe(CO)4 with H2, which changes spin, 20,000 times too fast. Its 20 activation energies are off by 7 kJ/mol (42%), which missed. In that order CCSD(T), which lacks that Ti case, is off by 6%, 16%, elevenfold, eightfold and 21%. Four more cases have no calculated rate. Nearly all the rates are of silanes and germanes, and none is of Mo, W, Ru, Rh or Ir, nor of an exchange between centres, a silylation, an addition to an oxo or a transfer of O."], "members": [{"member": "Al(C2H5)2Cl + HCl → Al(C2H5)Cl2 + C2H6", "ωB97M-V": 1.8, "PW6B95-D3(BJ)": -2.0, "PBE0-D3(BJ)": -12.8, "r²SCAN-D4": -18.4}, {"member": "Al(C2H5)3 + HCl → Al(C2H5)2Cl + C2H6", "note": "Its own record has doubts.", "ωB97M-V": -9.1, "PW6B95-D3(BJ)": -12.4, "PBE0-D3(BJ)": -21.9, "r²SCAN-D4": -26.8}, {"member": "Al(C2H5)Cl2 + HCl → AlCl3 + C2H6", "ωB97M-V": 10.5, "PW6B95-D3(BJ)": 6.4, "PBE0-D3(BJ)": -4.9, "r²SCAN-D4": -10.8}, {"member": "Ga(C2H5)2Cl + HCl → Ga(C2H5)Cl2 + C2H6", "ωB97M-V": 34.9, "PW6B95-D3(BJ)": 32.1, "PBE0-D3(BJ)": 18.8, "r²SCAN-D4": 11.7}, {"member": "Ga(C2H5)3 + HCl → Ga(C2H5)2Cl + C2H6", "ωB97M-V": 9.6, "PW6B95-D3(BJ)": 6.4, "PBE0-D3(BJ)": -4.5, "r²SCAN-D4": -12.1}, {"member": "Ru(C2H5)Cp(CO)2 + HCl → RuCpCl(CO)2 + C2H6 (Cp is cyclopentadienyl, C5H5)", "note": "Its own record has doubts.", "ωB97M-V": 76.2, "PW6B95-D3(BJ)": 79.0, "PBE0-D3(BJ)": 73.0, "r²SCAN-D4": 73.0}, {"member": "Zn(C2H5)2 + HCl → Zn(C2H5)Cl + C2H6", "ωB97M-V": 23.1, "PW6B95-D3(BJ)": 19.1, "PBE0-D3(BJ)": 7.6, "r²SCAN-D4": 0.4}], "agreement": {"margin": 4.0, "all methods": {"on_each_member's_sign": {"agree": 3, "disagree": 2, "too_close_to_tell": 2}, "on_each_pair's_order": {"agree": 20, "disagree": 0, "too_close_to_tell": 1}}, "PW6B95-D3(BJ) against ωB97M-V": {"on_each_member's_sign": {"agree": 6, "disagree": 0, "too_close_to_tell": 1}, "on_each_pair's_order": {"agree": 20, "disagree": 0, "too_close_to_tell": 1}, "mean_difference": -2.63, "mean_absolute_difference_as_percent_of_the_mean_size": 14.5, "mean_absolute_difference_in_changes_between_members_as_percent_of_their_mean_size": 7.1}, "PBE0-D3(BJ) against ωB97M-V": {"on_each_member's_sign": {"agree": 4, "disagree": 2, "too_close_to_tell": 1}, "on_each_pair's_order": {"agree": 20, "disagree": 0, "too_close_to_tell": 1}, "mean_difference": -13.1, "mean_absolute_difference_as_percent_of_the_mean_size": 55.5, "mean_absolute_difference_in_changes_between_members_as_percent_of_their_mean_size": 13.5}, "r²SCAN-D4 against ωB97M-V": {"on_each_member's_sign": {"agree": 3, "disagree": 2, "too_close_to_tell": 2}, "on_each_pair's_order": {"agree": 20, "disagree": 0, "too_close_to_tell": 1}, "mean_difference": -18.6, "mean_absolute_difference_as_percent_of_the_mean_size": 78.7, "mean_absolute_difference_in_changes_between_members_as_percent_of_their_mean_size": 21.3}}}]}